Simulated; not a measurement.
{"material": "I4/mmm Pt₂Si(100) on C2/c Nb₂O₅(001)", "family": "metals on semiconductors and insulators", "design": {"substrate": "Nb2O5", "film": "Pt2Si", "fit": 1}, "method": "One abrupt interface between two stoichiometric slabs in vacuum, at 0 K, with the film strained to the substrate. Indices are on the axes of each space group's standard setting. Each crystal was relaxed beforehand in r²SCAN+rVV10 in VASP. The learned potential PET-MAD ranked its faces and endings, and with D3 chose the arrangement, and but for magnetic metals and some other magnets set the film's thinning and inner displacements and each slab's far face, which DFT holds as they are. r²SCAN+rVV10 in our DFT code (PAW, 480 eV, dipole correction) relaxed up to 6 Å on each side of the interface, and the same atoms of each slab alone, for up to three pairs of endings. The values are those of the pair with the highest work of separation less the cost of its two cuts, which is the potential's less what the bare slabs gain in DFT. Band edges are those of the unstrained bulk crystals in HSE06, plus any spin–orbit shift from r²SCAN in VASP, lined up by the atoms' potentials in each slab's middle, and followed to the interface along any field there.", "check_against_measurements": {"summary": "The barriers were compared with published measurements on 249 pairs, whatever face was measured and with a pair's two barriers related by its measured gap, and were 0.45 eV off for electrons and 0.53 for holes (root mean square), with the largest misses on wide gaps. Their differences between two substrates under one metal beat predicting none, though for electrons only narrowly without the gaps of over 5 eV, but those between two metals on one substrate didn't: they were 0.44 eV off against 0.38, though 70% of those measured at 0.2 eV or more had the right sign. The works were compared with those of 62 pairs, mostly from liquid drops on ceramics or glass and then raised by 28% (the median by which the solid metals' calculated surface energies exceed their liquids' measured surface tensions), and were 0.76 J/m² too high on average, most of all on nitrides, SiC and diamond, and their differences were worse than predicting none (1.04 against 0.54 J/m²). The dipole is unchecked. Where two metals' barriers were calculated to differ by 0.65 eV or more, the measured difference was typically a third of that, so a ranking of metals is the calculation's, and may not hold in real contacts. The 25 electron barriers that were calculated at 0.6 eV or less, with 1.5 eV or more for holes, were 0.5 eV too low on average. About a fifth of the library was added after this comparison: most of its magnets, ordered alloys and semimetals, every crystal of over 24 atoms, and those with Pr, Nd or a noble gas. Eleven electron barriers with those metals, seven of them Cr's, were then 0.77 eV off, or 0.43 without Cr on BN, which was 2.2 eV too low. Three more were stopped unfinished.", "properties": {"electron barrier": {"bar": "missed, with an error in a change of substrate of 0.63 eV, against a bar of 0.40 and 1.31 for predicting no change", "least_change_taken_as_resolved": "0.65 eV"}, "hole barrier": {"bar": "missed, with an error in a change of substrate of 0.80 eV, against a bar of 0.40 and 1.71 for predicting no change", "least_change_taken_as_resolved": "0.8 eV"}}, "failed": {"a barrier's change between two metals on one substrate": "an error of 0.44 eV, against a bar of 0.40 and 0.38 for predicting no change", "work of separation": "an error in a change of 1.04 J/m², against a bar of 0.45 and 0.54 for predicting no change"}}, "known_limit": "Against measurements of liquid metals on crystals with a gap, this method's works of separation did worse than predicting no change. They are those of ideal, clean faces, and can be many times the measured ones, above all on diamond, SiC and nitrides. Our DFT code often warns that a k-mesh, which is shifted off Γ, lacks the crystal's symmetry. For 107 bulk crystals with that warning, the HSE06 gaps were within 0.1 eV of VASP's. Its effect on the slabs is untested.", "warnings": ["Nothing tests how far the two crystals would react in time, or whether this interface could be grown. Other faces, endings or oxygen contents can give very different values."], "caution": "Some of these results are doubtful; see the notes after them.", "substrate": {"formula": "Nb2O5", "space_group": "C2/c", "lattice_lengths_A": [12.77, 4.868, 5.545], "face": "(001)", "cells_in_the_ending": 1, "outer_planes_before_relaxing": "O, O at 0.9 Å, Nb₂O at 1.5 Å, O at 2.2 Å", "on_the_relaxed_bare_face": "each element's outermost atom lies at a depth of 0.0 Å for O and 1.4 Å for Nb", "hse06_gap_eV": 4.11, "r2scan_rvv10_gap_without_spin_orbit_coupling_eV": 3.09, "spin_orbit_coupling_included": true, "bare_ionisation_energy_eV": 8.95, "bare_electron_affinity_eV": 4.84}, "film": {"formula": "Pt2Si", "space_group": "I4/mmm", "lattice_lengths_A": [3.938, 3.938, 5.954], "face": "(100)", "cells_in_the_ending": 1, "outer_planes_before_relaxing": "Pt₂Si, Pt₂Si at 2.0 Å", "on_the_relaxed_bare_face": "each element's outermost atom lies at a depth of 0.0 Å for Si and 0.1 Å for Pt", "note": "The lattice lengths are the unstrained crystal's, and the bare levels the strained film's.", "bare_work_function_eV": 5.35}, "fit": "4 cells of Pt₂Si(100) on 3 of Nb₂O₅(001), with [011] along [1-10], in 93.2 Å² and 219 atoms; the film is strained by +3.9% and −4.3% in the plane and +0.9% along its normal", "values": {"electron_barrier_eV": 0.32, "hole_barrier_eV": 3.79, "work_of_separation_J_per_m2": 0.64, "shortest_distance_across_A": 1.7, "interface_dipole_eV": 0.19}, "standard_errors": {"electron_barrier_eV": 0.2, "hole_barrier_eV": 0.2, "interface_dipole_eV": 0.2}, "definitions": {"electron_barrier_eV": "The substrate's conduction edge less the Fermi level.", "hole_barrier_eV": "The Fermi level less the substrate's valence edge.", "work_of_separation_J_per_m2": "The energy to part the interface into two relaxed slabs, with the film still strained.", "shortest_distance_across_A": "The shortest distance between an atom of the substrate and one of the film.", "interface_dipole_eV": "How far joining raises the film's levels against the substrate's, from where a common vacuum level puts them.", "standard_errors": "Rough allowances for tied endings, a field in a slab, charge in r²SCAN's bands or a semimetal's gap on the k-mesh. They aren't statistical, and leave out the method's own error."}, "search": ["the learned potential PET-MAD, with D3's dispersion, relaxed 32 placings, and has a work of separation of 0.87 J/m² for this one", "Nb₂O₅ ends, before relaxing and in one cell of its face, in O, O at 0.9 Å, Nb₂O at 1.5 Å, O at 2.2 Å", "Pt₂Si ends, before relaxing and in one cell of its face, in Pt₂Si, Pt₂Si at 2.0 Å"], "other_endings": [], "bonding": "shortest distance across 1.70 Å (Si–O, the film's atom first); contacts within 1.17 times their covalent radii and 0.7 Å of both atoms' shortest: Si–O 2.1 per nm² at 1.70–1.77 Å, Pt–O 2.1 per nm² at 2.09–2.17 Å, Pt–Nb 2.1 per nm² at 2.92–3.33 Å", "structure": {"cell_A": [[2.434, 6.385, 0.0], [-12.17, 6.385, 0.0], [0.0, 0.0, 44.8]], "symbols": "O O Nb O Nb O O O O Nb O Nb O O O O Nb O Nb O O O O Nb O Nb O O O O Nb O Nb O O O O Nb O Nb O O O O Nb O Nb O O O O Nb O Nb O O O O Nb O Nb O O O O Nb O Nb O O O O Nb O Nb O O O O Nb O Nb O O O O Nb O Nb O O O O Nb O Nb O O O O Nb O Nb O O O O Nb O Nb O O O O Nb O Nb O O O O Nb O Nb O O O O Nb O Nb O O O O Nb O Nb O O O O Nb O Nb O O Pt Pt Si Pt Pt Si Pt Pt Si Pt Pt Si Pt Pt Si Pt Pt Si Pt Pt Si Pt Pt Si Pt Pt Si Pt Pt Si Pt Pt Si Pt Pt Si Pt Pt Si Pt Pt Si Pt Pt Si Pt Pt Si Pt Pt Si Pt Pt Si Pt Pt Si Pt Pt Si Pt Pt Si Pt Pt Si Pt Pt Si Pt Pt Si", "substrate_atoms": 147, "positions_from_the_learned_potential_A": [[-2.63, 6.71, 7.11], [-5.02, 7.81, 8.05], [-3.57, 6.46, 8.5], [-6.46, 10.93, 8.26], [-6.08, 9.13, 8.85], [-7.66, 8.3, 9.41], [-9.43, 12.18, 9.81], [-5.17, 9.39, 10.35], [-4.55, 6.79, 10.76], [-10.92, 5.74, 11.37], [-7.8, 10.35, 11.34], [-3.62, 8.52, 11.44], [-6.95, 7.55, 12.07], [-7.58, 5.05, 12.57], [-4.59, 8.55, 12.93], [-10.09, 6.04, 13.44], [-8.56, 5.02, 14.09], [-6.82, 9.63, 14.1], [-6.13, 7.84, 14.1], [-2.79, 6.82, 14.75], [-7.03, 4.31, 15.26], [-5.14, 7.83, 15.61], [-9.38, 5.32, 16.12], [-8.48, 10.69, 16.77], [-7.79, 8.91, 16.77], [-3.61, 7.12, 16.78], [-9.38, 12.49, 17.43], [-5.14, 9.98, 17.94], [-4.59, 7.11, 18.29], [-7.65, 10.99, 18.8], [-6.13, 9.97, 19.45], [-6.82, 8.19, 19.45], [-6.13, 6.4, 19.45], [-7.65, 5.38, 20.1], [-4.62, 9.25, 20.65], [-5.15, 6.38, 21.0], [-6.97, 10.33, 21.53], [-3.63, 9.26, 22.13], [-2.92, 7.47, 22.18], [-8.44, 5.84, 22.0], [-6.92, 4.74, 22.79], [-5.1, 8.57, 23.42], [-9.3, 5.88, 23.65], [-7.54, 9.72, 24.21], [-6.08, 8.86, 24.91], [-6.71, 6.95, 24.96], [-8.33, 11.78, 24.76], [-7.43, 3.97, 25.41], [-7.42, 11.47, 26.28], [-7.5, 6.71, 7.11], [-9.89, 7.81, 8.05], [-8.43, 6.46, 8.5], [0.84, 4.54, 8.26], [-10.95, 9.13, 8.85], [-0.36, 1.91, 9.41], [-2.13, 5.8, 9.81], [-10.04, 9.39, 10.35], [-9.42, 6.79, 10.76], [-1.18, 5.74, 11.37], [-0.5, 3.96, 11.34], [-8.49, 8.52, 11.44], [0.35, 1.17, 12.07], [-10.02, 11.44, 12.57], [-9.46, 8.55, 12.93], [-0.35, 6.04, 13.44], [1.18, 5.02, 14.09], [0.49, 3.24, 14.1], [-11.0, 7.84, 14.1], [-7.65, 6.82, 14.75], [-9.46, 10.7, 15.26], [-10.01, 7.83, 15.61], [0.35, 5.32, 16.12], [-1.18, 4.3, 16.77], [-0.49, 2.52, 16.77], [-8.48, 7.12, 16.78], [-2.08, 6.1, 17.43], [-10.01, 9.98, 17.94], [-9.46, 7.11, 18.29], [-0.35, 4.6, 18.8], [1.18, 3.58, 19.45], [0.49, 1.8, 19.45], [-11.0, 6.4, 19.45], [-10.09, 11.77, 20.1], [-9.51, 9.3, 20.75], [-10.0, 6.45, 21.0], [0.33, 3.88, 21.51], [-8.5, 9.41, 22.22], [-7.79, 7.58, 22.18], [1.21, 5.68, 22.12], [-9.31, 11.21, 22.89], [-9.9, 8.8, 23.69], [0.32, 5.62, 23.71], [-0.4, 3.06, 24.04], [-11.02, 9.01, 25.08], [-11.44, 7.13, 25.17], [-1.25, 4.9, 24.8], [-9.8, 10.65, 25.63], [-0.08, 4.16, 26.09], [-0.2, 0.32, 7.11], [-2.59, 1.42, 8.05], [1.3, 6.46, 8.5], [-4.03, 4.54, 8.26], [-3.65, 2.75, 8.85], [-2.79, 8.3, 9.41], [-7.0, 5.8, 9.81], [-2.74, 3.0, 10.35], [0.32, 6.79, 10.76], [-6.05, 5.74, 11.37], [-5.37, 3.96, 11.34], [-1.18, 2.14, 11.44], [-2.08, 7.55, 12.07], [-2.71, 5.05, 12.57], [-2.16, 2.17, 12.93], [-5.22, 6.04, 13.44], [-3.69, 5.02, 14.09], [-4.38, 3.24, 14.1], [-1.26, 7.84, 14.1], [-0.35, 0.44, 14.75], [-2.16, 4.31, 15.26], [-2.71, 1.45, 15.61], [-4.52, 5.32, 16.12], [-6.04, 4.3, 16.77], [-2.92, 8.91, 16.77], [-1.18, 0.74, 16.78], [-6.95, 6.1, 17.43], [-2.71, 3.59, 17.94], [0.28, 7.11, 18.29], [-5.22, 4.6, 18.8], [-3.69, 3.58, 19.45], [-1.95, 8.19, 19.45], [-1.26, 6.4, 19.45], [-2.79, 5.38, 20.1], [-2.19, 2.88, 20.64], [-0.31, 6.39, 21.01], [-4.54, 3.88, 21.52], [-1.17, 2.82, 22.13], [-0.49, 1.05, 22.14], [-3.58, 5.69, 22.06], [-2.08, 4.65, 22.87], [-2.74, 2.06, 23.34], [-4.55, 5.72, 23.63], [-5.22, 3.17, 24.14], [-3.76, 2.27, 24.8], [-1.72, 6.73, 25.05], [-6.15, 5.21, 24.62], [-2.72, 3.77, 25.43], [-5.04, 5.09, 26.2], [-3.98, 5.13, 37.6], [-1.68, 6.7, 37.6], [-4.05, 7.51, 37.69], [-2.81, 8.3, 35.65], [-5.28, 6.72, 35.65], [-5.26, 4.32, 35.76], [-4.04, 5.1, 33.7], [-1.62, 6.73, 33.7], [-4.05, 7.51, 33.71], [-2.81, 8.28, 31.74], [-5.27, 6.74, 31.71], [-5.26, 4.33, 31.72], [-4.09, 5.11, 29.71], [-1.65, 6.7, 29.81], [-4.0, 7.51, 29.69], [-2.72, 8.37, 27.76], [-5.3, 6.99, 27.8], [-5.22, 4.33, 27.68], [-6.41, 8.32, 37.6], [-6.55, 3.5, 37.6], [-6.48, 10.7, 37.69], [-7.68, 5.11, 35.65], [-7.72, 9.91, 35.65], [-7.7, 7.51, 35.76], [-6.48, 8.29, 33.7], [-6.49, 3.53, 33.7], [-6.48, 10.7, 33.71], [-7.68, 5.11, 31.75], [-7.72, 9.92, 31.74], [-7.7, 7.52, 31.73], [-6.5, 8.34, 29.79], [-6.49, 3.5, 29.82], [-6.46, 10.74, 29.75], [-7.48, 5.23, 28.02], [-7.38, 9.86, 27.66], [-7.73, 7.55, 27.79], [-8.85, 11.52, 37.6], [-8.98, 6.7, 37.6], [-11.35, 7.51, 37.69], [-10.11, 8.3, 35.65], [-0.42, 0.33, 35.65], [-10.13, 10.7, 35.76], [-8.91, 11.48, 33.7], [-8.92, 6.73, 33.7], [-11.35, 7.51, 33.71], [-10.17, 8.3, 31.72], [-0.38, 0.33, 31.71], [-10.13, 10.7, 31.67], [-8.84, 11.43, 29.72], [-8.99, 6.75, 29.81], [-11.37, 7.52, 29.58], [-9.97, 8.43, 27.78], [1.75, 6.45, 28.03], [-9.78, 10.68, 27.37], [-1.54, 1.94, 37.6], [0.75, 3.5, 37.6], [-1.61, 4.32, 37.69], [-0.38, 5.11, 35.65], [-2.85, 3.52, 35.65], [-0.4, 7.51, 35.76], [-1.61, 1.9, 33.7], [0.81, 3.53, 33.7], [-1.61, 4.32, 33.71], [-0.37, 5.08, 31.73], [-2.86, 3.55, 31.74], [-0.39, 7.5, 31.73], [-1.58, 1.95, 29.82], [0.82, 3.57, 29.69], [-1.67, 4.31, 29.74], [-0.65, 5.16, 27.81], [-2.84, 3.5, 27.78], [-0.44, 7.52, 27.85]], "relaxed_positions_A": [[-2.63, 6.71, 7.11], [-5.02, 7.81, 8.05], [-3.57, 6.46, 8.5], [-6.46, 10.93, 8.26], [-6.08, 9.13, 8.85], [-7.66, 8.3, 9.41], [-9.43, 12.18, 9.81], [-5.17, 9.39, 10.35], [-4.55, 6.79, 10.76], [-10.92, 5.74, 11.37], [-7.8, 10.35, 11.34], [-3.62, 8.52, 11.44], [-6.95, 7.55, 12.07], [-7.58, 5.05, 12.57], [-4.59, 8.55, 12.93], [-10.09, 6.04, 13.44], [-8.56, 5.02, 14.09], [-6.82, 9.63, 14.1], [-6.13, 7.84, 14.1], [-2.79, 6.82, 14.75], [-7.03, 4.31, 15.26], [-5.14, 7.83, 15.61], [-9.38, 5.32, 16.12], [-8.48, 10.69, 16.77], [-7.79, 8.91, 16.77], [-3.61, 7.12, 16.78], [-9.38, 12.49, 17.43], [-5.14, 9.98, 17.94], [-4.59, 7.11, 18.29], [-7.65, 10.99, 18.8], [-6.13, 9.97, 19.45], [-6.82, 8.19, 19.45], [-6.13, 6.4, 19.45], [-7.65, 5.38, 20.1], [-4.63, 9.26, 20.63], [-5.15, 6.39, 20.96], [-6.97, 10.32, 21.51], [-3.63, 9.22, 22.13], [-2.92, 7.45, 22.13], [-8.42, 5.78, 22.04], [-6.93, 4.72, 22.76], [-5.11, 8.55, 23.38], [-9.34, 5.88, 23.62], [-7.52, 9.72, 24.2], [-6.09, 8.81, 24.89], [-6.72, 6.91, 24.92], [-8.36, 11.78, 24.81], [-7.42, 3.92, 25.41], [-7.39, 11.56, 26.28], [-7.5, 6.71, 7.11], [-9.89, 7.81, 8.05], [-8.43, 6.46, 8.5], [0.84, 4.54, 8.26], [-10.95, 9.13, 8.85], [-0.36, 1.91, 9.41], [-2.13, 5.8, 9.81], [-10.04, 9.39, 10.35], [-9.42, 6.79, 10.76], [-1.18, 5.74, 11.37], [-0.5, 3.96, 11.34], [-8.49, 8.52, 11.44], [0.35, 1.17, 12.07], [-10.02, 11.44, 12.57], [-9.46, 8.55, 12.93], [-0.35, 6.04, 13.44], [1.18, 5.02, 14.09], [0.49, 3.24, 14.1], [-11.0, 7.84, 14.1], [-7.65, 6.82, 14.75], [-9.46, 10.7, 15.26], [-10.01, 7.83, 15.61], [0.35, 5.32, 16.12], [-1.18, 4.3, 16.77], [-0.49, 2.52, 16.77], [-8.48, 7.12, 16.78], [-2.08, 6.1, 17.43], [-10.01, 9.98, 17.94], [-9.46, 7.11, 18.29], [-0.35, 4.6, 18.8], [1.18, 3.58, 19.45], [0.49, 1.8, 19.45], [-11.0, 6.4, 19.45], [-10.09, 11.77, 20.1], [-9.51, 9.3, 20.74], [-9.99, 6.44, 20.96], [0.33, 3.88, 21.48], [-8.5, 9.36, 22.24], [-7.78, 7.56, 22.14], [1.22, 5.63, 22.15], [-9.32, 11.2, 22.85], [-9.86, 8.78, 23.67], [0.34, 5.61, 23.73], [-0.36, 3.08, 23.98], [-11.0, 8.99, 25.09], [-11.49, 7.13, 25.12], [-1.25, 4.85, 24.84], [-9.79, 10.64, 25.64], [-0.08, 4.02, 26.1], [-0.2, 0.32, 7.11], [-2.59, 1.42, 8.05], [1.3, 6.46, 8.5], [-4.03, 4.54, 8.26], [-3.65, 2.75, 8.85], [-2.79, 8.3, 9.41], [-7.0, 5.8, 9.81], [-2.74, 3.0, 10.35], [0.32, 6.79, 10.76], [-6.05, 5.74, 11.37], [-5.37, 3.96, 11.34], [-1.18, 2.14, 11.44], [-2.08, 7.55, 12.07], [-2.71, 5.05, 12.57], [-2.16, 2.17, 12.93], [-5.22, 6.04, 13.44], [-3.69, 5.02, 14.09], [-4.38, 3.24, 14.1], [-1.26, 7.84, 14.1], [-0.35, 0.44, 14.75], [-2.16, 4.31, 15.26], [-2.71, 1.45, 15.61], [-4.52, 5.32, 16.12], [-6.04, 4.3, 16.77], [-2.92, 8.91, 16.77], [-1.18, 0.74, 16.78], [-6.95, 6.1, 17.43], [-2.71, 3.59, 17.94], [0.28, 7.11, 18.29], [-5.22, 4.6, 18.8], [-3.69, 3.58, 19.45], [-1.95, 8.19, 19.45], [-1.26, 6.4, 19.45], [-2.79, 5.38, 20.1], [-2.2, 2.89, 20.63], [-0.3, 6.39, 20.98], [-4.54, 3.88, 21.48], [-1.17, 2.77, 22.13], [-0.48, 1.02, 22.08], [-3.56, 5.64, 22.1], [-2.07, 4.65, 22.85], [-2.7, 2.03, 23.31], [-4.57, 5.71, 23.6], [-5.22, 3.13, 24.1], [-3.77, 2.21, 24.76], [-1.74, 6.71, 24.99], [-6.15, 5.15, 24.67], [-2.71, 3.74, 25.34], [-5.0, 5.03, 26.16], [-3.97, 5.14, 37.61], [-1.67, 6.71, 37.61], [-4.04, 7.52, 37.71], [-2.8, 8.31, 35.66], [-5.27, 6.73, 35.66], [-5.25, 4.33, 35.77], [-4.03, 5.11, 33.71], [-1.61, 6.74, 33.71], [-4.04, 7.52, 33.72], [-2.79, 8.31, 31.74], [-5.26, 6.76, 31.72], [-5.25, 4.35, 31.74], [-4.07, 5.14, 29.73], [-1.65, 6.71, 29.8], [-4.0, 7.54, 29.72], [-2.74, 8.39, 27.77], [-5.28, 7.0, 27.81], [-5.21, 4.37, 27.71], [-6.4, 8.34, 37.61], [-6.54, 3.52, 37.61], [-6.47, 10.72, 37.71], [-7.67, 5.12, 35.66], [-7.71, 9.92, 35.66], [-7.69, 7.52, 35.77], [-6.47, 8.3, 33.71], [-6.48, 3.55, 33.71], [-6.47, 10.71, 33.72], [-7.68, 5.13, 31.75], [-7.71, 9.93, 31.75], [-7.71, 7.53, 31.74], [-6.47, 8.37, 29.82], [-6.46, 3.53, 29.81], [-6.45, 10.76, 29.77], [-7.47, 5.26, 28.0], [-7.4, 9.92, 27.69], [-7.69, 7.59, 27.8], [-8.83, 11.53, 37.61], [-8.97, 6.71, 37.61], [-11.34, 7.52, 37.71], [-10.1, 8.31, 35.66], [-0.41, 0.34, 35.66], [-10.12, 10.72, 35.77], [-8.9, 11.5, 33.71], [-8.91, 6.74, 33.71], [-11.34, 7.52, 33.72], [-10.15, 8.31, 31.72], [-0.37, 0.34, 31.71], [-10.13, 10.71, 31.68], [-8.85, 11.44, 29.73], [-8.96, 6.78, 29.8], [-11.36, 7.52, 29.59], [-9.97, 8.39, 27.76], [1.72, 6.43, 28.04], [-9.82, 10.65, 27.41], [-1.53, 1.95, 37.61], [0.76, 3.52, 37.61], [-1.6, 4.33, 37.71], [-0.37, 5.12, 35.66], [-2.84, 3.54, 35.66], [-0.38, 7.52, 35.77], [-1.6, 1.92, 33.71], [0.83, 3.55, 33.71], [-1.6, 4.33, 33.72], [-0.36, 5.1, 31.74], [-2.84, 3.55, 31.75], [-0.37, 7.51, 31.74], [-1.59, 1.92, 29.81], [0.82, 3.55, 29.7], [-1.64, 4.3, 29.78], [-0.68, 5.13, 27.77], [-2.89, 3.48, 27.88], [-0.47, 7.5, 27.83]], "largest_force_eV_per_A": 0.055}, "notes_on_the_results": {"warnings": ["The Fermi level has reached r²SCAN's own conduction band, whose carriers hold it back, so the barriers are less sure. The edges are read just behind the relaxed atoms."]}, "run_times": ["structure search with the learned potential PET-MAD and D3 (219 atoms): 735 s on 16 vCPUs (AMD EPYC).", "r²SCAN+rVV10 potentials and edges of a bulk crystal in our DFT code (14 atoms): 8 s on 16 vCPUs (Intel Xeon).", "HSE06 band edges of a bulk crystal in our DFT code (14 atoms): 19 s on 16 vCPUs (Intel Xeon).", "r²SCAN+rVV10 relaxation of a slab in our DFT code, 3 runs (72 to 219 atoms): 196 to 1,836 s each on 16 vCPUs (Intel Xeon).", "r²SCAN+rVV10 single point of a slab in our DFT code, 2 runs (147 to 219 atoms): 114 to 498 s each on 60 vCPUs (AMD EPYC).", "r²SCAN+rVV10 single point of a slab in our DFT code (72 atoms): 87 s on 16 vCPUs (Intel Xeon)."]}